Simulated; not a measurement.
{"material": "amorphous As₂₉Ge₁₀Se₆₁", "family": "chalcogenide glasses", "design": {"Ge": 10, "As": 29, "Sb": 0, "Si": 0, "Ga": 0, "chalcogens": {"Se": 100}}, "nominal_atomic_percent": {"As": 29, "Ge": 10, "Se": 61.0}, "method": "One small cell of this glass, which a learned potential quenched from the melt. r²SCAN-D3 in the DFT code relaxed the atoms without spin, in a cell whose volume the potential had set, and HSE06 was run on the result. A gap lies between a cell's highest filled and lowest empty levels at Γ. The gap without tail states leaves about four orbitals per hundred atoms out of each band. The formation energy is from the elements' crystals, with no correction. The quench is many orders of magnitude faster than any real melt's, and the glass has no hydrogen or pores, so a deposited film may be denser or lighter. This composition may crystallise or unmix when it is really melted. In tests r²SCAN-D3 lowered the potential's resting cells by 20 to 75 meV/atom, so the potential's structures are approximate.", "check_against_measurements": "None of these values has been checked against measurements.", "atoms_in_the_cell": {"As": 24, "Ge": 8, "Se": 50}, "shows_crystalline_order": false, "formation_energy_ev_per_atom": -0.072, "r2scan_gap_ev": 0.931, "r2scan_gap_without_tail_states_ev": 1.653, "hse06_gap_ev": 1.36, "hse06_gap_without_tail_states_ev": 2.179, "relaxation": {"converged": true, "steps": 39, "energy_change_ev": -1.982, "largest_force_left_ev_per_angstrom": 0.054}, "structure_from_the_learned_potential": {"cubic_cell_side_angstrom": 13.669, "positions_angstrom": {"As": [[4.414, 9.959, 13.13], [12.485, 3.044, 12.62], [0.693, 6.144, 8.235], [8.219, 0.491, 3.059], [11.433, 3.302, 4.025], [13.65, 0.818, 9.949], [8.17, 6.653, 2.274], [11.953, 9.486, 5.317], [2.745, 10.629, 2.479], [5.143, 7.148, 4.65], [2.632, 4.514, 10.444], [0.387, 11.373, 2.84], [0.413, 13.459, 13.649], [7.427, 9.961, 2.739], [4.114, 12.223, 10.588], [11.121, 12.455, 1.646], [13.518, 11.65, 7.78], [6.034, 1.608, 12.544], [13.478, 8.493, 1.4], [3.331, 5.875, 5.86], [1.84, 0.917, 1.758], [10.36, 12.404, 7.118], [8.365, 1.255, 8.524], [11.446, 1.767, 10.765]], "Ge": [[1.374, 3.696, 4.004], [5.748, 2.365, 2.296], [8.4, 7.648, 6.248], [11.314, 5.778, 1.061], [6.012, 3.505, 9.936], [9.014, 8.523, 9.105], [7.141, 10.59, 10.779], [10.329, 2.339, 7.51]], "Se": [[1.366, 1.198, 11.948], [3.257, 11.856, 0.482], [8.065, 9.742, 7.3], [7.547, 3.318, 11.731], [6.98, 3.09, 7.803], [9.271, 11.669, 10.54], [10.783, 11.57, 4.897], [4.638, 1.677, 10.553], [1.788, 3.974, 8.23], [9.661, 3.663, 5.644], [5.823, 0.09, 2.926], [2.375, 7.617, 7.218], [6.349, 8.128, 1.649], [11.825, 0.657, 6.804], [6.385, 11.36, 12.865], [4.564, 2.888, 0.305], [2.219, 8.485, 1.493], [3.264, 9.995, 11.009], [11.178, 10.858, 13.537], [12.497, 9.466, 7.683], [2.873, 13.011, 8.646], [0.797, 13.604, 3.694], [11.474, 5.644, 3.44], [10.598, 9.735, 10.372], [10.45, 3.9, 13.564], [13.102, 12.148, 10.149], [8.836, 12.859, 1.121], [0.777, 3.104, 1.794], [8.067, 2.67, 2.015], [13.401, 6.414, 0.152], [7.246, 8.216, 10.656], [12.01, 0.931, 0.411], [6.635, 6.096, 6.22], [5.828, 10.821, 4.325], [9.021, 8.266, 3.965], [13.298, 3.329, 5.572], [5.839, 11.555, 9.065], [4.676, 9.254, 5.719], [3.179, 2.313, 4.766], [1.868, 6.014, 3.959], [4.97, 3.695, 4.11], [11.34, 3.637, 9.252], [0.574, 10.107, 4.859], [9.701, 7.47, 0.623], [9.903, 6.71, 7.867], [2.16, 10.913, 7.905], [8.217, 13.453, 6.645], [13.344, 10.022, 13.184], [4.779, 5.535, 9.911], [1.281, 6.511, 10.537]]}}, "structure_relaxed_by_dft": {"cubic_cell_side_angstrom": 13.669, "positions_angstrom": {"As": [[4.388, 10.022, 12.646], [12.448, 2.413, 12.925], [0.718, 6.189, 8.302], [8.074, 0.655, 2.988], [11.481, 3.404, 4.394], [0.166, 0.768, 9.958], [7.87, 6.834, 2.323], [11.618, 9.553, 5.53], [2.414, 9.766, 2.191], [5.384, 7.057, 4.863], [2.827, 5.094, 10.687], [0.308, 11.09, 2.638], [0.987, 13.002, 13.591], [6.976, 10.155, 2.459], [4.122, 12.69, 10.292], [11.079, 12.713, 1.713], [0.024, 11.695, 7.663], [5.942, 2.196, 12.658], [13.248, 7.781, 1.297], [3.361, 5.771, 5.705], [2.027, 0.681, 1.846], [10.481, 12.613, 7.213], [8.397, 1.376, 8.716], [11.574, 1.581, 10.776]], "Ge": [[1.418, 3.56, 3.999], [5.632, 2.611, 2.39], [9.004, 7.18, 6.31], [10.942, 5.232, 1.017], [6.063, 3.92, 9.872], [9.047, 8.596, 9.199], [7.161, 10.984, 10.6], [10.438, 2.52, 7.877]], "Se": [[1.62, 0.994, 11.979], [3.546, 11.409, 0.816], [8.828, 9.648, 7.114], [7.558, 3.732, 11.71], [7.029, 3.184, 7.833], [9.433, 11.74, 10.555], [10.999, 11.838, 4.98], [4.535, 2.275, 10.68], [1.834, 4.075, 8.732], [9.827, 3.947, 6.061], [5.783, 0.248, 2.313], [2.243, 7.491, 6.873], [6.185, 8.187, 1.241], [12.0, 0.898, 7.116], [6.227, 11.588, 12.697], [4.556, 3.551, 0.513], [1.801, 8.135, 0.477], [3.194, 10.486, 10.638], [10.603, 10.603, 0.659], [12.637, 9.546, 7.721], [2.95, 13.294, 8.229], [1.67, 12.833, 3.668], [11.069, 5.577, 3.374], [10.472, 9.658, 10.806], [10.372, 3.014, 0.318], [13.347, 12.093, 10.036], [8.907, 13.343, 0.946], [0.355, 2.419, 2.179], [7.956, 3.053, 2.523], [12.895, 5.882, 13.493], [6.937, 8.673, 10.333], [12.25, 13.622, 13.327], [6.685, 6.273, 6.682], [5.27, 10.723, 4.073], [8.528, 8.747, 3.689], [13.45, 3.875, 5.709], [6.043, 12.213, 8.93], [5.28, 9.227, 5.879], [3.058, 2.073, 4.952], [2.352, 5.644, 3.451], [5.03, 3.255, 4.591], [11.548, 3.69, 9.637], [0.226, 9.583, 4.486], [9.335, 6.872, 0.394], [9.605, 6.412, 8.69], [2.38, 11.191, 7.374], [8.4, 0.044, 6.692], [12.657, 9.716, 13.587], [4.875, 5.943, 9.64], [1.487, 7.091, 10.416]]}}, "run_times": ["a learned potential's quench at 0.5 K/ps in LAMMPS, 4 melts to a run, 4 runs (400 atoms): 4,540 to 6,723 s each on 4 vCPUs (AMD EPYC).", "a learned potential's quench of 6 small cells in LAMMPS (82 atoms): 177 s on 4 vCPUs (AMD EPYC).", "r²SCAN-D3 relaxation, 6 runs (77 to 82 atoms): 105 to 605 s each on 16 vCPUs (AMD EPYC, Intel Xeon).", "r²SCAN-D3 single point, 6 runs (77 to 82 atoms): 7 to 19 s each on 16 vCPUs (AMD EPYC, Intel Xeon).", "HSE06 single point, 6 runs (77 to 82 atoms): 38 to 56 s each on 16 vCPUs (AMD EPYC, Intel Xeon)."]}